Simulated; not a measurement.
{"formula": "Fr2RbAsCl6", "space_group": "Fm-3m", "property": "Bader charges", "method": {"name": "r²SCAN+rVV10, with Bader's analysis of the density", "program": "our DFT code", "known_error": "In our tests on over 100 crystals, our DFT code's and VASP's mean charges of an element differed by 0.01 e in the median, and by about 0.3 e at most, in perchlorates, where our DFT code's match a calculation with all the electrons."}, "notes": ["A Bader charge is not an oxidation state: in a salt it's usually smaller, and in an alloy it also counts how the atoms share the space.", "Our own script averages the atoms' charges, and gives any maximum of the density on a bond between two like atoms of a non-metal or metalloid to those atoms.", "The values leave out spin–orbit coupling.", "The remaining notes are on the crystal's structure and ground state.", "Nearly all the compounds of Fr from which the hull is built are copies of like elements' compounds, so a missing competing phase is likelier than usual.", "The gap of a halide in r²SCAN+rVV10 is typically 25 to 35% too narrow, by our tests."], "structure": {"cell": {"a": 11.063}, "sites": [["Fr", "8c", 0.25, 0.25, 0.25], ["Rb", "4a", 0, 0, 0], ["As", "4b", 0.5, 0.5, 0.5], ["Cl", "24e", 0.2751, 0, 0]], "relaxed_in": "r²SCAN+rVV10", "starting_structure": "a guess, made by putting other elements into another crystal's structure, with its cell estimated from like compounds, by learned potentials and a fit to DFT's volumes"}, "values": {"mean_charges_e": {"Fr": 0.9, "Rb": 0.84, "As": 1.39, "Cl": -0.67}, "mean_basin_volumes_Å3": {"Fr": 46.4, "Rb": 25.0, "As": 13.6, "Cl": 34.3}}, "ground_state": {"method": "r²SCAN+rVV10", "program": "our DFT code", "energy_above_hull_meV_per_atom": 39, "magnetic_order": "none"}, "run_times": {"this_property": ["Our DFT code, r²SCAN+rVV10 single point with Bader charges (10 atoms, 5×5×5 k-mesh): 34 s on 4 vCPUs (Intel Xeon)."]}}